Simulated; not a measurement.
{"reaction": "MoOF4 + SiH2Cl2 → MoH(O)F3 + SiHCl2F", "what": "Exchange of ligands in the gas: F on Mo changes places with H on the Si of SiH2Cl2.", "about": "One reaction of two uncharged molecules in the gas. The first is a precursor for atomic layer or chemical vapour deposition, a fragment of one or the product of its earlier exchanges, and the other a co-reactant, etchant, by-product or radical that it may meet. Such reactions run where doses overlap, and are only analogues of those on a surface. The reaction was listed by rule, so the same pair may react faster in another way, and its molecules may never have been made. Each is taken as a monomer, though some, such as BH3 and many of Al's, dimerise. Formulas show which atoms are joined, and no multiple bonds.", "method": {"program": "PySCF 2.15.1, in Gaussian basis sets with density fitting. Elements beyond Kr have scalar-relativistic core potentials, and lighter ones no relativity.", "search": "The learned potential OrbMol-v2 searched each molecule's shapes, conformers and spins. It sought the path from random guesses with the bonds half made, and by drawing the free molecules together, and followed each saddle down on both sides. Isomers of one complex are taken to interconvert freely.", "structures": "The lowest few forms of each molecule and the lowest path's saddles were relaxed in ωB97X-D3(BJ), in def2-TZVP with def2-SVP on C and H. So were that path's intermediates, and the reactants' complex and the deepest one where the potential binds them by over 34 kJ/mol, in one whole spin. That functional also gave the harmonic vibrations (by finite differences), the dipoles, the Mayer bond orders and the Hirshfeld charges, whose free atoms are spherical, spin-restricted Hartree–Fock ones.", "energies": "Single points on those structures in def2-TZVPD, with no counterpoise correction. ωB97M-V is the main method, and each molecule has the spin that is lowest in it. Open shells are unrestricted, and so is a singlet saddle, pair's complex or molecule with a partly filled d shell, where ωB97X-D3(BJ) finds that lower. Those states were tested for stability only in that functional, from which the others start. The d⁰ molecules of Cr, Ru and Os were tested too, unless a doubt says otherwise, but are taken as open shells only where all four functionals prefer that by 8 kJ/mol or more, since exact exchange favours it. Other singlet molecules are restricted and untested. r²SCAN has no exact exchange, and usually puts barriers too low. Spin–orbit coupling is left out, but for the levels of free O, OH and halogen atoms, which are from separate first-order PBE0 runs in our DFT code.", "CCSD(T)": "On restricted Hartree–Fock orbitals with a frozen core, in def2-TZVPP, plus MP2's change on going to def2-QZVPP. It isn't extrapolated to a complete basis. Transition metals' outer s and p shells, and the d shells of Ga to Br and In to I, are correlated in these valence bases with no counterpoise correction, which overbinds their saddles and complexes (by up to 26 kJ/mol, or 39%, in a few tests in MP2).", "thermal_terms": "Ideal gases at 1 bar, of rigid rotors with unscaled harmonic vibrations, each in one conformer. The entropy of modes under about 100 cm⁻¹ is damped by Grimme's formula. All the methods share these terms.", "rates": "Transition-state theory from the free reactants over each saddle, with Eckart's tunnelling. That is in series with their meeting, as hard spheres 5 Å across, and with the products' parting, by detailed balance with such a meeting (or for a single product, with its falling apart at kT/h). They're forward rates, in the limit of high pressure, with any complex in a steady state. An error of 10 kJ/mol changes one eightfold at 300 °C. The shared entropies' error can be tenfold too, and isn't in the spread."}, "known_errors": ["Against measurements on small molecules, ωB97M-V missed three of our five marks. Its reaction enthalpies are off by 7 kJ/mol on average (8%) in 27 cases with no transition metal, which passed, and by 20 (24%) in 14 with one, which missed. Its 16 rates of abstraction are off threefold on average, which passed. Its 12 other rates are off twentyfold, and their changes between like cases by 106%, which missed. The worst are its only two of transition metals: Ti(NMe2)4 with NH3 is ten million times too slow, for no known reason, and Fe(CO)4 with H2, which changes spin, 20,000 times too fast. Its 20 activation energies are off by 7 kJ/mol (42%), which missed. In that order CCSD(T), which lacks that Ti case, is off by 6%, 16%, elevenfold, eightfold and 21%. Four more cases have no calculated rate. Nearly all the rates are of silanes and germanes, and none is of Mo, W, Ru, Rh or Ir, nor of an exchange between centres, a silylation, an addition to an oxo or a transfer of O.", "In 47 random cases with a rate, most of them small, a separate search from other random starts gave one over ten times higher in 1 (2%), by 300,000 times, and over ten times lower in 2.", "DFT refines only the potential's lowest saddle for a stage, unless that fails. "], "molecules": {"MoOF4": {"spin": "singlet", "reacting_bonds": ["Mo–F 1.84 Å, order 0.90"], "charges_e": ["Mo +1.13"], "dipole_D": 0.24, "symmetry_number": 4}, "SiH2Cl2": {"spin": "singlet", "reacting_bonds": ["Si–H 1.47 Å, order 0.94"], "charges_e": ["Si +0.35"], "dipole_D": 1.23, "symmetry_number": 2}, "MoH(O)F3": {"spin": "singlet", "reacting_bonds": ["Mo–H 1.68 Å, order 0.92"], "charges_e": ["Mo +1.02"], "dipole_D": 0.42, "symmetry_number": 1}, "SiHCl2F": {"spin": "singlet", "reacting_bonds": ["Si–F 1.59 Å, order 1.15"], "charges_e": ["Si +0.43"], "dipole_D": 1.05, "symmetry_number": 1}}, "reaction_enthalpy_at_298_K_kJ_mol": {"ωB97M-V": -37.3, "PW6B95-D3(BJ)": -31.7, "PBE0-D3(BJ)": -27.6, "r²SCAN-D4": -16.8, "CCSD(T)": -37.7, "range": "20.9 kJ/mol, 69% of their mean size", "signs": "agree"}, "of_which_zero_point_kJ_mol": 0.3, "reaction_entropy_at_298_K_J_mol_K": 19.6, "ωB97M-V_reaction_free_energy_at_1_bar_kJ_mol": {"100 °C": -44.8, "200 °C": -46.9, "300 °C": -49.1, "400 °C": -51.2}, "paths": [{"whole_spin": "singlet", "tries": 192, "path": "The lowest found. A lower one may exist.", "stages": [{"saddle_between": "the reactants' complex and the products' complex, by descents in DFT", "imaginary_mode_cm-1": "106i", "enthalpy_over_the_free_reactants_at_298_K_kJ_mol": {"ωB97M-V": 71.6, "PW6B95-D3(BJ)": 65.3, "PBE0-D3(BJ)": 70.0, "r²SCAN-D4": 69.2, "CCSD(T)": 65.9, "range": "6.3 kJ/mol, 9% of their mean size", "signs": "agree"}, "of_which_zero_point_kJ_mol": 5.2, "entropy_at_298_K_J_mol_K": -169.4, "parting": ["Mo–F 2.04 Å, order 0.44", "Si–H 1.56 Å, order 0.56"], "forming": ["Mo–H 1.93 Å, order 0.38", "Si–F 2.03 Å, order 0.37"], "other_bonds_between_the_two": ["Mo–Si 3.00 Å, order 0.22"], "charge_on_the_first_reactants_atoms_e": 0.04, "structure_Å": "Mo 0.00 0.00 0.00; F 0.47 -1.69 -0.50; F 1.67 0.70 0.03; F -0.40 0.12 -1.99; F -0.91 1.60 -0.05; O -0.38 -0.37 1.55; Cl -1.80 -2.13 -2.97; Si -2.32 -0.56 -1.82; H -1.77 -0.68 -0.37; H -2.60 0.75 -2.42; Cl -4.18 -1.09 -1.08"}]}], "rates": {"°C": [100, 200, 300, 400], "log10_rate_constant_cm3_per_molecule_and_s": {"ωB97M-V": [-25.4, -23.1, -21.7, -20.6], "PW6B95-D3(BJ)": [-24.5, -22.4, -21.1, -20.1], "PBE0-D3(BJ)": [-25.1, -23.0, -21.5, -20.5], "r²SCAN-D4": [-25.0, -22.9, -21.4, -20.4], "CCSD(T)": [-24.6, -22.5, -21.1, -20.2], "range": [0.9, 0.7, 0.6, 0.5]}, "ωB97M-V_log10_chance_per_collision": [-15.8, -13.6, -12.2, -11.2], "ωB97M-V_limited_at_300_°C_by": "a saddle", "ωB97M-V_tunnelling_factor_at_the_highest_saddle": [1.0, 1.0, 1.0, 1.0]}, "run_times": ["search over shapes, conformers and spins, with the learned potential OrbMol-v2, 4 runs (5 to 6 atoms): 12 to 22 s each on 4 vCPUs (AMD EPYC, Intel Xeon).", "ωB97X-D3(BJ) relaxations and vibrations, and single points in four functionals, in PySCF, 2 runs (6 atoms): 120 to 175 s each on 8 vCPUs (AMD EPYC).", "ωB97X-D3(BJ) relaxations and vibrations, and single points in four functionals, in PySCF, 2 runs (5 atoms): 66 to 121 s each on 4 vCPUs (AMD EPYC, Intel Xeon).", "search for a reaction's path, with the learned potential OrbMol-v2, 2 runs (11 atoms): 212 to 509 s each on 16 vCPUs (AMD EPYC).", "ωB97X-D3(BJ) saddle search and vibrations, and single points in four functionals, in PySCF (11 atoms): 2,395 s on 16 vCPUs (Intel Xeon).", "CCSD(T) in a triple-zeta basis, and MP2 in that and a quadruple-zeta one, in PySCF (11 atoms): 3,057 s on 32 vCPUs (AMD EPYC).", "CCSD(T) in a triple-zeta basis, and MP2 in that and a quadruple-zeta one, in PySCF, 2 runs (6 atoms): 300 to 485 s each on 8 vCPUs (AMD EPYC, Intel Xeon).", "CCSD(T) in a triple-zeta basis, and MP2 in that and a quadruple-zeta one, in PySCF, 2 runs (5 atoms): 63 to 154 s each on 4 vCPUs (AMD EPYC)."]}